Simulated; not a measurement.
{"formula": "SrBO2(OH)", "space_group": "P2_1/c", "property": "orbital make-up of the electronic states", "method": {"name": "r²SCAN, with Löwdin's projections of the states", "program": "our DFT code", "known_error": "In our tests on 61 crystals, our DFT code and VASP agreed within 0.05 eV on a centre and 1 point on a share nine times in ten, but another choice of orbitals often changes a share by 10 to 60% of itself, and typically moves a centre by 0.1 eV, or by 0.3 for an early metal's d and 0.7 for a metal's p."}, "notes": ["Our DFT code projects the states on free atoms' orbitals, made orthogonal by Löwdin's method, and our own script averages over energy, so counts and shares are approximate.", "A shell's centre is the mean energy of the middle 80% of its filled states, over all its element's atoms, and its marks are the means around their 10% and 90% points. Its count includes its share of the bonds, so a formally empty shell has one too.", "What a shell has below the lowest energy that is counted, as in the 2s bands of N, O and F, is left out, so its count can be short.", "Energies are from the valence-band top, and states are counted down to −12 eV. A shell may have gaps between its marks, so its centre is a mean and needn't be a level. Weight in a distant band can pull a mark far out, and the centre too.", "The shares of the highest filled and the lowest empty state are means over any states that are degenerate with them. Those within 0.3 eV can differ, since a flatter band nearby can outweigh that state.", "The empty d shell of Sr is projected on for the shares, and not for the counts.", "The d shell of Sr is wide enough to take in part of the neighbours' states, so its weight in the filled states can be too high.", "The remaining notes are on the crystal's structure and ground state.", "The gap in r²SCAN is typically 20 to 30% too narrow, by our tests."], "caution": "Some of these results are doubtful; see the notes after them.", "values": {"filled_shells": {"H 1s": {"electrons_per_atom": 0.4, "centre_eV": -6.64, "lower_mark_eV": -7.8, "upper_mark_eV": -3.1}, "B 2p": {"electrons_per_atom": 1.1, "centre_eV": -3.89, "lower_mark_eV": -6.2, "upper_mark_eV": -2.6}, "O 2p": {"electrons_per_atom": 5.1, "centre_eV": -2.47, "lower_mark_eV": -5.8, "upper_mark_eV": -0.5}}, "shares_within_0.3_eV_of_the_valence_band_top_percent": {"O 2p": 95, "Sr 4d": 3, "the rest": 2}, "shares_within_0.3_eV_of_the_conduction_band_bottom_percent": {"Sr 4d": 6, "H 1s": 3, "O 2p": 2, "B 2p": 1, "the rest": 88}, "shares_of_the_highest_filled_state_percent": {"O 2p": 96, "Sr 4d": 2, "the rest": 1}, "shares_of_the_lowest_empty_state_percent": {"Sr 4d": 5, "H 1s": 3, "B 2p": 1, "the rest": 91}}, "structure": {"cell": {"a": 3.905, "b": 9.877, "c": 8.044, "beta": 112.55}, "sites": [["Sr", "4e", 0.0755, 0.0139, 0.2747], ["H", "4e", 0.1775, 0.7334, 0.6147], ["B", "4e", 0.3107, 0.2467, 0.1004], ["O", "4e", 0.0159, 0.1707, 0.9715], ["O", "4e", 0.3149, 0.1166, 0.5874], ["O", "4e", 0.4469, 0.6708, 0.2652]], "relaxed_in": "r²SCAN", "starting_structure": "a guess, made by putting other elements into another crystal's structure, and relaxing or resizing it with learned potentials"}, "ground_state": {"method": "r²SCAN", "program": "our DFT code", "energy_above_hull_meV_per_atom": 0, "magnetic_order": "none"}, "notes_on_the_results": {"notes": ["The rest of the states lies in shells that aren't named, such as most elements' outer s, or in no orbital, as between the atoms. At the conduction-band bottom it is so large that the named shells are a poor description. Most metals' empty p shells aren't projected on, so their neighbours' counts and shares take in part of that weight."]}, "run_times": {"this_property": ["Our DFT code, r²SCAN single point with density of states, 2 runs (24 atoms, 84 k-points, 672-point k-mesh for the density of states): 44 to 72 s each on 16 vCPUs (Intel Xeon).", "Of these, the runs added for the analysis of the shells (methods run: r²SCAN) used 12 vCPU-minutes.", "Of these, the runs added for the analysis of the band edges (methods run: r²SCAN) used 19 vCPU-minutes.", "A calculation may also rest on runs that weren't added for it."]}}